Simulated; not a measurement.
{"series": "Wet etching of Ga(OH)₂(H₂O)–AsH₂ by H₃O⁺ (hydrolysis)", "what_changes": "the number of explicit waters", "about": "These values are gathered from the members' own records, and the series may have further members that aren't given here. A pair of members is compared in the methods that have both. The methods disagree on it if two put it in opposite orders, each by more than any stated margin, and it's otherwise too close to tell if one is within that margin. Signs are counted likewise. A percentage is null where the mean size is within the margin. Agreement between methods doesn't show that they're right.", "quantities": [{"quantity": "the free-energy barrier at 25 °C, in kJ/mol, as the largest rise from the separate reactants, their complex or an intermediate", "methods_and_checks": ["Each cluster is a free molecule, whose name gives the bond that breaks after a dash, or as atoms 1 and 2 of its SMILES, and one step's rate isn't a film's etch rate. The functionals' values are def2-TZVPD single points by PySCF 2.15.1, in SMD water unless another continuum is named, on B3LYP-D4's structures, which a learned potential proposed, and with B3LYP-D4's vibrations. Any CCSD(T) is Psi4 1.11's DLPNO, with MP2's correction to the basis limit and ωB97M-V's solvation. The separate reactants are the cluster alone, and the etchant with its waters, each at 1 mol/L but for water, which is pure. Every method's barrier is along the path whose top is the lowest found by ωB97M-V, though it may start from a minimum beside that path, and every method's highest free energy is on that same path, which needn't be the lowest by the other methods. These calculations missed their check against measurements. ωB97M-V's barriers are 13 kJ/mol (17%) off on average for molecules in water, and order 49 of 53 clearly different pairs rightly, but its differences are about as far off as the measured ones are large. Against films' etch rates it's 27 kJ/mol (30%) off for Si, Ge and their compounds, and 44 (54%) too low for metals' oxides. It orders only 24 of 35 clear pairs of films rightly, and wrongly makes nitride faster than silica in dilute HF, and Ge slower than Si in H₂O₂.", "A metal starts with at most four neighbours here, fewer than it has in many solids, and so may react far more easily than its film. Its levels include its uptake of water, which is taken to be fast, so they aren't like for like with a nonmetal's. It can take up only the case's own few waters, which it shares with any second metal, so it may still have too few.", {"for": ["no further water molecules", "1 further water molecule"], "about": "The continuum alone hydrates a small ion too weakly, so with few waters the separate reactants lie too high, by tens of kJ/mol where there are none, and the levels above them are too low. The barrier can still be much higher, with so little water to carry a proton or hydrate the group that leaves."}, "Water's own path also runs in such a bath, so a barrier above water's doesn't mean that this etchant slows the step."], "members": [{"member": "no further water molecules", "note": "Hydrolysis.", "ωB97M-V": 79.1, "PBE0-D3(BJ)": 69.5, "r²SCAN-D4": 66.3, "LC-ωPBE-D3(BJ)": 62.6, "CCSD(T)": 84.7, "ωB97M-V in C-PCM": 91.3}, {"member": "1 further water molecule", "note": "Hydrolysis. Its record lists a doubt.", "ωB97M-V": 73.1, "PBE0-D3(BJ)": 61.7, "r²SCAN-D4": 61.0, "LC-ωPBE-D3(BJ)": 54.4, "ωB97M-V in C-PCM": 86.7}, {"member": "2 further water molecules", "note": "Hydrolysis.", "ωB97M-V": 72.6, "PBE0-D3(BJ)": 62.4, "r²SCAN-D4": 59.8, "LC-ωPBE-D3(BJ)": 56.4, "ωB97M-V in C-PCM": 87.1}, {"member": "3 further water molecules", "note": "Hydrolysis.", "ωB97M-V": 73.2, "PBE0-D3(BJ)": 62.4, "r²SCAN-D4": 60.8, "LC-ωPBE-D3(BJ)": 55.6, "CCSD(T)": 78.7, "ωB97M-V in C-PCM": 84.2}, {"member": "4 further water molecules", "note": "Hydrolysis.", "ωB97M-V": 78.2, "PBE0-D3(BJ)": 65.8, "r²SCAN-D4": 62.3, "LC-ωPBE-D3(BJ)": 61.9, "ωB97M-V in C-PCM": 92.7}, {"member": "6 further water molecules", "note": "Hydrolysis.", "ωB97M-V": 81.1, "PBE0-D3(BJ)": 70.4, "r²SCAN-D4": 65.3, "LC-ωPBE-D3(BJ)": 67.3, "ωB97M-V in C-PCM": 100.3}], "agreement": {"margin": 4.0, "all methods": {"on_each_member's_sign": {"agree": 6, "disagree": 0}, "on_each_pair's_order": {"agree": 6, "disagree": 0, "too_close_to_tell": 9}}, "PBE0-D3(BJ) against ωB97M-V": {"on_each_member's_sign": {"agree": 6, "disagree": 0}, "on_each_pair's_order": {"agree": 7, "disagree": 0, "too_close_to_tell": 8}, "mean_difference": -10.8, "mean_absolute_difference_as_percent_of_the_mean_size": 14.2, "mean_absolute_difference_in_changes_between_members_as_percent_of_their_mean_size": 27.0}, "r²SCAN-D4 against ωB97M-V": {"on_each_member's_sign": {"agree": 6, "disagree": 0}, "on_each_pair's_order": {"agree": 6, "disagree": 0, "too_close_to_tell": 9}, "mean_difference": -13.6, "mean_absolute_difference_as_percent_of_the_mean_size": 17.9, "mean_absolute_difference_in_changes_between_members_as_percent_of_their_mean_size": 44.6}, "LC-ωPBE-D3(BJ) against ωB97M-V": {"on_each_member's_sign": {"agree": 6, "disagree": 0}, "on_each_pair's_order": {"agree": 9, "disagree": 0, "too_close_to_tell": 6}, "mean_difference": -16.5, "mean_absolute_difference_as_percent_of_the_mean_size": 21.7, "mean_absolute_difference_in_changes_between_members_as_percent_of_their_mean_size": 44.1}, "ωB97M-V in C-PCM against ωB97M-V": {"on_each_member's_sign": {"agree": 6, "disagree": 0}, "on_each_pair's_order": {"agree": 9, "disagree": 0, "too_close_to_tell": 6}, "mean_difference": 14.2, "mean_absolute_difference_as_percent_of_the_mean_size": 18.6, "mean_absolute_difference_in_changes_between_members_as_percent_of_their_mean_size": 74.5}, "CCSD(T) against ωB97M-V": {"on_each_member's_sign": {"agree": 2, "disagree": 0}, "on_each_pair's_order": {"agree": 1, "disagree": 0}, "mean_difference": 5.55, "mean_absolute_difference_as_percent_of_the_mean_size": 7.3, "mean_absolute_difference_in_changes_between_members_as_percent_of_their_mean_size": 1.7}}}, {"quantity": "the path's highest free energy above the separate reactants at 25 °C, in kJ/mol", "methods_and_checks": ["Each cluster is a free molecule, whose name gives the bond that breaks after a dash, or as atoms 1 and 2 of its SMILES, and one step's rate isn't a film's etch rate. The functionals' values are def2-TZVPD single points by PySCF 2.15.1, in SMD water unless another continuum is named, on B3LYP-D4's structures, which a learned potential proposed, and with B3LYP-D4's vibrations. Any CCSD(T) is Psi4 1.11's DLPNO, with MP2's correction to the basis limit and ωB97M-V's solvation. The separate reactants are the cluster alone, and the etchant with its waters, each at 1 mol/L but for water, which is pure. Every method's barrier is along the path whose top is the lowest found by ωB97M-V, though it may start from a minimum beside that path, and every method's highest free energy is on that same path, which needn't be the lowest by the other methods. These calculations missed their check against measurements. ωB97M-V's barriers are 13 kJ/mol (17%) off on average for molecules in water, and order 49 of 53 clearly different pairs rightly, but its differences are about as far off as the measured ones are large. Against films' etch rates it's 27 kJ/mol (30%) off for Si, Ge and their compounds, and 44 (54%) too low for metals' oxides. It orders only 24 of 35 clear pairs of films rightly, and wrongly makes nitride faster than silica in dilute HF, and Ge slower than Si in H₂O₂.", "A metal starts with at most four neighbours here, fewer than it has in many solids, and so may react far more easily than its film. Its levels include its uptake of water, which is taken to be fast, so they aren't like for like with a nonmetal's. It can take up only the case's own few waters, which it shares with any second metal, so it may still have too few.", {"for": ["no further water molecules", "1 further water molecule"], "about": "The continuum alone hydrates a small ion too weakly, so with few waters the separate reactants lie too high, by tens of kJ/mol where there are none, and the levels above them are too low. The barrier can still be much higher, with so little water to carry a proton or hydrate the group that leaves."}, "Water's own path also runs in such a bath, so a barrier above water's doesn't mean that this etchant slows the step."], "members": [{"member": "no further water molecules", "ωB97M-V": 15.6, "PBE0-D3(BJ)": 0.5, "r²SCAN-D4": 2.1, "LC-ωPBE-D3(BJ)": 0.9, "CCSD(T)": 23.2, "ωB97M-V in C-PCM": 13.0}, {"member": "1 further water molecule", "ωB97M-V": 48.4, "PBE0-D3(BJ)": 35.1, "r²SCAN-D4": 38.0, "LC-ωPBE-D3(BJ)": 35.8, "ωB97M-V in C-PCM": 51.3}, {"member": "2 further water molecules", "ωB97M-V": 49.9, "PBE0-D3(BJ)": 33.1, "r²SCAN-D4": 33.4, "LC-ωPBE-D3(BJ)": 36.1, "ωB97M-V in C-PCM": 52.9}, {"member": "3 further water molecules", "ωB97M-V": 62.3, "PBE0-D3(BJ)": 45.4, "r²SCAN-D4": 44.0, "LC-ωPBE-D3(BJ)": 48.9, "CCSD(T)": 71.8, "ωB97M-V in C-PCM": 67.0}, {"member": "4 further water molecules", "ωB97M-V": 50.5, "PBE0-D3(BJ)": 31.6, "r²SCAN-D4": 30.7, "LC-ωPBE-D3(BJ)": 34.5, "ωB97M-V in C-PCM": 54.1}, {"member": "6 further water molecules", "ωB97M-V": 57.2, "PBE0-D3(BJ)": 37.3, "r²SCAN-D4": 32.9, "LC-ωPBE-D3(BJ)": 46.5, "ωB97M-V in C-PCM": 62.4}], "agreement": {"margin": 4.0, "all methods": {"on_each_member's_sign": {"agree": 5, "disagree": 0, "too_close_to_tell": 1}, "on_each_pair's_order": {"agree": 8, "disagree": 1, "too_close_to_tell": 6}}, "PBE0-D3(BJ) against ωB97M-V": {"on_each_member's_sign": {"agree": 5, "disagree": 0, "too_close_to_tell": 1}, "on_each_pair's_order": {"agree": 11, "disagree": 0, "too_close_to_tell": 4}, "mean_difference": -16.8, "mean_absolute_difference_as_percent_of_the_mean_size": 35.5, "mean_absolute_difference_in_changes_between_members_as_percent_of_their_mean_size": 17.1}, "r²SCAN-D4 against ωB97M-V": {"on_each_member's_sign": {"agree": 5, "disagree": 0, "too_close_to_tell": 1}, "on_each_pair's_order": {"agree": 9, "disagree": 1, "too_close_to_tell": 5}, "mean_difference": -17.1, "mean_absolute_difference_as_percent_of_the_mean_size": 36.2, "mean_absolute_difference_in_changes_between_members_as_percent_of_their_mean_size": 34.6}, "LC-ωPBE-D3(BJ) against ωB97M-V": {"on_each_member's_sign": {"agree": 5, "disagree": 0, "too_close_to_tell": 1}, "on_each_pair's_order": {"agree": 11, "disagree": 0, "too_close_to_tell": 4}, "mean_difference": -13.5, "mean_absolute_difference_as_percent_of_the_mean_size": 28.6, "mean_absolute_difference_in_changes_between_members_as_percent_of_their_mean_size": 12.7}, "ωB97M-V in C-PCM against ωB97M-V": {"on_each_member's_sign": {"agree": 6, "disagree": 0}, "on_each_pair's_order": {"agree": 12, "disagree": 0, "too_close_to_tell": 3}, "mean_difference": 2.8, "mean_absolute_difference_as_percent_of_the_mean_size": 7.7, "mean_absolute_difference_in_changes_between_members_as_percent_of_their_mean_size": 17.3}, "CCSD(T) against ωB97M-V": {"on_each_member's_sign": {"agree": 2, "disagree": 0}, "on_each_pair's_order": {"agree": 1, "disagree": 0}, "mean_difference": 8.55, "mean_absolute_difference_as_percent_of_the_mean_size": 22.0, "mean_absolute_difference_in_changes_between_members_as_percent_of_their_mean_size": 4.1}}}]}